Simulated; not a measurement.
{"material": "amorphous Si₄₄La₃₇Ti₁₀Al₉ oxide", "family": "silicate, aluminate and oxynitride glasses", "design": {"Al": 9, "Mg": 0, "Sr": 0, "La": 37, "Y": 0, "Sc": 0, "Ta": 0, "Ti": 10, "nitrogen": 0}, "nominal_atomic_percent": {"Si": 15.88, "La": 13.36, "Ti": 3.61, "Al": 3.25, "O": 63.9}, "method": "One small cell of this glass, which a learned potential quenched from the melt. r²SCAN in the DFT code relaxed the atoms without spin, in a cell whose volume the potential had set, and HSE06 was run on the result. A gap lies between a cell's highest filled and lowest empty levels at Γ, so tail and defect states count. The formation energy is from the elements' crystals and O₂ and N₂ molecules, with no correction. The quench is many orders of magnitude faster than any real melt's, and the glass has no hydrogen or pores, so a deposited film may be denser or lighter. This composition may crystallise or unmix when it is really melted.", "check_against_measurements": "None of these values has been checked against measurements.", "atoms_in_the_cell": {"Al": 3, "La": 11, "O": 53, "Si": 13, "Ti": 3}, "shows_crystalline_order": false, "formation_energy_ev_per_atom": -3.277, "r2scan_gap_ev": 3.605, "hse06_gap_ev": 4.902, "relaxation": {"converged": true, "steps": 7, "energy_change_ev": -0.175, "largest_force_left_ev_per_angstrom": 0.051}, "structure_from_the_learned_potential": {"cubic_cell_side_angstrom": 10.623, "positions_angstrom": {"Al": [[7.37, 6.987, 1.663], [3.791, 6.251, 9.154], [6.215, 1.838, 0.68]], "La": [[0.004, 7.038, 2.204], [4.155, 4.473, 6.271], [7.233, 6.958, 8.817], [8.582, 10.159, 10.611], [0.586, 7.974, 8.059], [2.472, 9.085, 4.754], [2.214, 2.164, 4.179], [8.976, 3.51, 10.084], [8.987, 3.175, 3.398], [7.258, 7.406, 4.931], [6.039, 0.691, 6.024]], "O": [[2.662, 2.821, 6.737], [0.87, 2.882, 2.363], [7.73, 4.66, 8.381], [0.323, 9.622, 9.602], [2.698, 7.482, 9.775], [1.913, 5.262, 1.738], [3.162, 4.546, 4.025], [10.574, 2.09, 5.133], [9.886, 1.339, 9.574], [1.021, 3.68, 10.305], [2.792, 0.452, 5.95], [8.424, 9.059, 8.317], [1.271, 0.734, 0.57], [1.895, 8.856, 1.29], [5.242, 9.26, 8.354], [9.976, 4.698, 1.349], [3.405, 10.076, 10.044], [2.806, 8.547, 7.149], [4.451, 8.246, 0.896], [8.551, 7.073, 2.938], [6.716, 3.819, 3.382], [5.917, 0.487, 10.15], [1.533, 0.064, 3.172], [9.185, 6.826, 6.302], [1.665, 1.032, 8.441], [0.76, 7.44, 4.379], [10.392, 9.622, 6.601], [5.318, 1.798, 2.155], [2.946, 4.879, 8.573], [5.074, 8.681, 5.798], [3.483, 6.949, 2.989], [4.704, 6.837, 7.737], [4.72, 2.321, 4.656], [6.534, 5.51, 6.213], [7.97, 1.801, 0.881], [6.022, 3.073, 6.974], [10.462, 3.366, 7.921], [0.026, 5.949, 9.211], [1.191, 5.656, 6.765], [10.128, 9.602, 1.735], [5.88, 3.36, 10.523], [5.239, 5.885, 10.018], [4.226, 9.424, 3.31], [10.231, 4.966, 4.134], [7.113, 1.413, 4.156], [7.141, 5.389, 0.966], [8.521, 0.885, 7.099], [8.447, 3.529, 6.032], [6.052, 7.496, 2.732], [4.503, 4.873, 1.682], [7.783, 7.926, 0.246], [7.741, 9.495, 5.795], [4.243, 1.006, 8.075]], "Si": [[3.073, 8.68, 0.171], [4.4, 8.353, 7.208], [5.674, 4.809, 0.544], [0.863, 4.037, 1.253], [3.307, 5.35, 2.65], [4.719, 10.559, 9.234], [1.0, 10.23, 1.723], [4.582, 8.109, 2.514], [5.933, 2.407, 3.533], [0.691, 0.586, 9.654], [8.846, 9.868, 6.934], [2.78, 1.322, 7.317], [7.206, 4.182, 6.894]], "Ti": [[9.701, 2.303, 6.647], [10.616, 6.115, 5.436], [1.068, 4.668, 8.526]]}}, "structure_relaxed_by_dft": {"cubic_cell_side_angstrom": 10.623, "positions_angstrom": {"Al": [[7.375, 6.955, 1.626], [3.788, 6.23, 9.212], [6.174, 1.833, 0.672]], "La": [[0.049, 7.014, 2.247], [4.137, 4.485, 6.308], [7.212, 6.99, 8.769], [8.579, 10.166, 0.008], [0.6, 8.006, 8.03], [2.524, 9.077, 4.727], [2.212, 2.173, 4.158], [8.962, 3.482, 10.094], [8.947, 3.214, 3.39], [7.324, 7.418, 4.898], [6.089, 0.739, 6.026]], "O": [[2.618, 2.828, 6.747], [0.887, 2.884, 2.36], [7.772, 4.705, 8.369], [0.317, 9.617, 9.622], [2.692, 7.47, 9.801], [1.93, 5.254, 1.728], [3.129, 4.545, 4.033], [10.544, 2.156, 5.13], [9.888, 1.321, 9.665], [1.02, 3.649, 10.3], [2.77, 0.446, 5.957], [8.444, 9.069, 8.339], [1.321, 0.731, 0.576], [1.929, 8.864, 1.32], [5.217, 9.305, 8.284], [9.989, 4.697, 1.335], [3.385, 10.048, 10.012], [2.803, 8.485, 7.106], [4.465, 8.251, 0.896], [8.57, 7.11, 2.877], [6.715, 3.79, 3.357], [5.876, 0.488, 10.131], [1.558, 0.072, 3.177], [9.259, 6.876, 6.324], [1.61, 1.018, 8.421], [0.807, 7.446, 4.403], [10.387, 9.647, 6.605], [5.289, 1.801, 2.151], [2.954, 4.877, 8.591], [5.086, 8.522, 5.771], [3.502, 6.939, 3.003], [4.713, 6.829, 7.801], [4.711, 2.331, 4.663], [6.557, 5.566, 6.225], [7.929, 1.786, 0.878], [6.014, 3.137, 7.0], [10.402, 3.366, 7.915], [0.085, 5.933, 9.179], [1.219, 5.593, 6.745], [10.152, 9.618, 1.746], [5.876, 3.356, 10.514], [5.241, 5.895, 10.083], [4.288, 9.408, 3.303], [10.136, 5.073, 4.106], [7.078, 1.404, 4.148], [7.164, 5.335, 0.976], [8.503, 0.897, 7.125], [8.405, 3.546, 6.002], [6.071, 7.451, 2.716], [4.527, 4.835, 1.721], [7.732, 7.904, 0.2], [7.722, 9.489, 5.838], [4.197, 1.043, 8.088]], "Si": [[3.078, 8.67, 0.183], [4.398, 8.309, 7.192], [5.684, 4.788, 0.57], [0.875, 4.028, 1.24], [3.311, 5.34, 2.657], [4.682, 10.57, 9.205], [1.025, 10.238, 1.73], [4.609, 8.091, 2.509], [5.902, 2.402, 3.523], [0.698, 0.574, 9.684], [8.847, 9.882, 6.949], [2.744, 1.325, 7.312], [7.205, 4.231, 6.908]], "Ti": [[9.66, 2.335, 6.624], [0.022, 6.121, 5.44], [1.074, 4.646, 8.493]]}}, "run_times": ["a learned potential's quench at 7 K/ps in LAMMPS, 4 melts to a run, 4 runs (396 to 399 atoms): 2,480 to 4,207 s each on 4 vCPUs (AMD EPYC, Intel Xeon).", "a learned potential's quench of 6 small cells in LAMMPS (83 atoms): 191 s on 4 vCPUs (AMD EPYC).", "r²SCAN relaxation, 6 runs (78 to 83 atoms): 35 to 73 s each on 16 vCPUs (AMD EPYC).", "r²SCAN single point, 6 runs (78 to 83 atoms): 7 to 13 s each on 16 vCPUs (AMD EPYC, Intel Xeon).", "HSE06 single point, 6 runs (78 to 83 atoms): 22 to 25 s each on 16 vCPUs (AMD EPYC)."]}